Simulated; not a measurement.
{"material": "R-3m Bi₂Te₂Se(0001) on P4/nmm WO₃(001)", "family": "junctions of semiconductors and insulators", "design": {"substrate": "WO3", "film": "Bi2Te2Se", "fit": 1}, "method": "One abrupt interface between two stoichiometric slabs in vacuum, at 0 K, with the film strained to the substrate. Indices are on the axes of each space group's standard setting. Each crystal was relaxed beforehand in r²SCAN+rVV10 in VASP. The learned potential PET-MAD ranked its faces and endings, and with D3 chose the arrangement, and but for magnetic metals and some other magnets set the film's thinning and inner displacements and each slab's far face, which DFT holds as they are. r²SCAN+rVV10 in our DFT code (PAW, 480 eV, dipole correction) relaxed up to 6 Å on each side of the interface, and the same atoms of each slab alone, for up to three pairs of endings. The values are those of the pair with the highest work of separation less the cost of its two cuts, which is the potential's less what the bare slabs gain in DFT. Band edges are those of the unstrained bulk crystals in HSE06, plus any spin–orbit shift, lined up by the atoms' potentials in each slab's middle, and followed to the interface along any field there. The spin–orbit shifts of Bi₂Te₂Se are HSE06's own, on that build. They're how far the whole zone's edges move, against the mean potential, when the coupling is turned on. The spin–orbit shifts of WO₃ are from r²SCAN in VASP.", "check_against_measurements": {"summary": "The valence offsets were compared with published measurements on 103 pairs, whatever face was measured, and the conduction offsets on 40, many of them derived from measured gaps. They were 0.91 and 0.93 eV off (root mean square). Half of the valence offsets were within 0.38 eV, but 19 missed by over 1 eV, and the worst by 3.9 eV. Sorted afterwards, those with a face that is said to be made neutral by a partly filled plane, or with a warning of a field, did no better than predicting no change, and those with a gap of over 6 eV were about 1.2 eV off. The work and the dipole are unchecked. About a fifth of the library was added after this comparison: most of its magnets, ordered alloys and semimetals, every crystal of over 24 atoms, and those with Pr, Nd or a noble gas.", "properties": {"valence offset": {"bar": "missed, with a mean error in a change of 0.92 eV, against a bar of 0.35 and 1.76 for predicting no change", "least_change_taken_as_resolved": "0.95 eV"}, "conduction offset": {"bar": "missed, with a mean error in a change of 0.70 eV, against a bar of 0.35 and 1.42 for predicting no change", "least_change_taken_as_resolved": "0.95 eV"}}}, "known_limit": "Our DFT code often warns that a k-mesh, which is shifted off Γ, lacks the crystal's symmetry. For 107 bulk crystals with that warning, the HSE06 gaps were within 0.1 eV of VASP's. Its effect on the slabs is untested.", "warnings": ["Nothing tests how far the two crystals would react in time, or whether this interface could be grown. Other faces, endings or oxygen contents can give very different values."], "caution": "Some of these results are doubtful; see the notes after them.", "substrate": {"formula": "WO3", "space_group": "P4/nmm", "lattice_lengths_A": [5.302, 5.302, 3.92], "face": "(001)", "cells_in_the_ending": 1, "outer_planes_before_relaxing": "O, WO₄ at 2.0 Å, W at 2.3 Å (the cut goes through a plane of O₂, and leaves it partly filled, with O)", "on_the_relaxed_bare_face": "each element's outermost atom lies at a depth of 0.0 Å for O and 1.7 Å for W", "hse06_gap_eV": 1.66, "r2scan_rvv10_gap_without_spin_orbit_coupling_eV": 0.94, "spin_orbit_coupling_included": true, "bare_ionisation_energy_eV": 8.55, "bare_electron_affinity_eV": 6.88}, "film": {"formula": "Bi2Te2Se", "space_group": "R-3m", "lattice_lengths_A": [4.306, 4.306, 30.945], "face": "(0001)", "cells_in_the_ending": 1, "outer_planes_before_relaxing": "Te, Bi at 1.8 Å", "on_the_relaxed_bare_face": "each element's outermost atom lies at a depth of 0.0 Å for Te, 1.7 Å for Bi and 3.5 Å for Se", "note": "The lattice lengths are the unstrained crystal's, and the bare levels the strained film's.", "hse06_gap_eV": 0.24, "r2scan_rvv10_gap_without_spin_orbit_coupling_eV": 0.54, "spin_orbit_coupling_included": true, "bare_ionisation_energy_eV": 5.48, "bare_electron_affinity_eV": 5.24}, "fit": "5 cells of Bi₂Te₂Se(0001) on 3 of WO₃(001), with [10-10] along [110], in 84.3 Å² and 219 atoms; the film is strained by +4.5% and +0.5% in the plane and −1.8% along its normal", "values": {"valence_offset_eV": 1.92, "conduction_offset_eV": 0.5, "work_of_separation_J_per_m2": 0.21, "shortest_distance_across_A": 3.07, "interface_dipole_eV": -1.15, "alignment": "a broken gap (type III), with the lower conduction edge in WO₃ and the higher valence edge in Bi₂Te₂Se"}, "standard_errors": {"valence_offset_eV": 0.2, "conduction_offset_eV": 0.2, "interface_dipole_eV": 0.2}, "definitions": {"valence_offset_eV": "The film's valence edge less the substrate's.", "conduction_offset_eV": "The film's conduction edge less the substrate's.", "work_of_separation_J_per_m2": "The energy to part the interface into two relaxed slabs, with the film still strained.", "shortest_distance_across_A": "The shortest distance between an atom of the substrate and one of the film.", "interface_dipole_eV": "How far joining raises the film's levels against the substrate's, from where a common vacuum level puts them.", "standard_errors": "Rough allowances for tied endings, a field in a slab, charge in r²SCAN's bands or a semimetal's gap on the k-mesh. They aren't statistical, and leave out the method's own error."}, "search": ["the learned potential PET-MAD, with D3's dispersion, relaxed 32 placings, and has a work of separation of 0.28 J/m² for this one", "WO₃ ends, before relaxing and in one cell of its face, in O, WO₄ at 2.0 Å, W at 2.3 Å (the cut goes through a plane of O₂, and leaves it partly filled, with O)", "Bi₂Te₂Se ends, before relaxing and in one cell of its face, in Te, Bi at 1.8 Å"], "other_endings": [], "bonding": "shortest distance across 3.07 Å (Te–O, the film's atom first); contacts within 1.17 times their covalent radii and 0.7 Å of both atoms' shortest: none", "structure": {"cell_A": [[5.302, 5.302, 0.0], [-10.605, 5.302, 0.0], [0.0, 0.0, 67.2]], "symbols": "O W O O O O W O O W O O O O W O O W O O O O W O O W O O O O W O O W O O O O W O O W O O O O W O O W O O O O W O O W O O O O W O O W O O O O W O O W O O O O W O O W O O O O W O O W O O O O W O O W O O O O W O O W O O O O W O O W O O O O W O O W O O O O W O O W O O O O W O O W O O O O W O Te Bi Se Bi Te Te Bi Se Bi Te Te Bi Se Bi Te Te Bi Se Bi Te Te Bi Se Bi Te Te Bi Se Bi Te Te Bi Se Bi Te Te Bi Se Bi Te Te Bi Se Bi Te Te Bi Se Bi Te Te Bi Se Bi Te Te Bi Se Bi Te Te Bi Se Bi Te Te Bi Se Bi Te Te Bi Se Bi Te", "substrate_atoms": 144, "positions_from_the_learned_potential_A": [[-5.3, 7.95, 6.97], [-5.3, 7.96, 8.65], [-1.35, 6.6, 8.93], [-3.95, 6.6, 8.93], [-3.96, 9.31, 8.92], [-6.66, 4.0, 8.92], [-2.65, 5.3, 9.34], [-5.31, 7.96, 10.97], [-2.65, 5.3, 11.06], [-5.3, 7.95, 12.73], [-1.33, 6.63, 12.99], [-3.98, 6.63, 12.99], [-3.98, 9.28, 12.99], [-6.63, 3.98, 12.99], [-2.65, 5.3, 13.24], [-5.3, 7.95, 14.9], [-2.65, 5.3, 15.0], [-5.3, 7.95, 16.65], [-1.33, 6.63, 16.91], [-3.98, 6.63, 16.91], [-3.98, 9.28, 16.91], [-6.63, 3.98, 16.91], [-2.65, 5.3, 17.16], [-5.3, 7.95, 18.82], [-2.65, 5.3, 18.92], [-5.3, 7.95, 20.57], [-1.33, 6.63, 20.83], [-3.98, 6.63, 20.83], [-3.98, 9.28, 20.83], [-6.63, 3.98, 20.83], [-2.65, 5.3, 21.08], [-5.3, 7.95, 22.74], [-2.65, 5.3, 22.84], [-5.3, 7.95, 24.49], [-1.33, 6.63, 24.75], [-3.98, 6.63, 24.75], [-3.98, 9.28, 24.75], [-6.63, 3.98, 24.75], [-2.65, 5.3, 25.07], [-5.24, 8.02, 26.76], [-2.64, 5.31, 26.82], [-5.3, 7.95, 28.47], [-1.32, 6.66, 28.94], [-4.01, 6.65, 28.89], [-3.99, 9.25, 28.99], [-6.6, 3.97, 28.89], [-2.67, 5.28, 29.13], [-2.71, 5.23, 30.83], [-0.0, 2.65, 6.97], [0.01, 2.65, 8.65], [-6.66, 6.6, 8.93], [-9.25, 6.6, 8.93], [1.35, 4.01, 8.92], [3.94, 4.0, 8.92], [-7.95, 5.3, 9.34], [-0.0, 2.66, 10.97], [-7.95, 5.3, 11.06], [0.0, 2.65, 12.73], [-6.63, 6.63, 12.99], [1.33, 1.33, 12.99], [1.33, 3.98, 12.99], [-6.63, 9.28, 12.99], [-7.95, 5.3, 13.24], [0.0, 2.65, 14.9], [-7.95, 5.3, 15.0], [0.0, 2.65, 16.65], [-6.63, 6.63, 16.91], [1.33, 1.33, 16.91], [1.33, 3.98, 16.91], [-6.63, 9.28, 16.91], [-7.95, 5.3, 17.16], [0.0, 2.65, 18.82], [-7.95, 5.3, 18.92], [0.0, 2.65, 20.57], [-6.63, 6.63, 20.83], [1.33, 1.33, 20.83], [1.33, 3.98, 20.83], [-6.63, 9.28, 20.83], [-7.95, 5.3, 21.08], [0.0, 2.65, 22.74], [-7.95, 5.3, 22.84], [0.0, 2.65, 24.49], [-6.63, 6.63, 24.75], [1.33, 1.33, 24.75], [1.33, 3.98, 24.75], [-6.63, 9.28, 24.75], [-7.96, 5.3, 25.07], [-0.03, 2.63, 26.76], [-7.97, 5.28, 26.82], [0.02, 2.67, 28.47], [-6.62, 6.68, 28.78], [1.28, 1.33, 28.87], [1.32, 3.95, 28.83], [-6.58, 9.28, 28.89], [-7.96, 5.29, 29.12], [-7.85, 5.43, 30.82], [-0.0, 7.95, 6.97], [-5.3, 2.65, 8.65], [-1.35, 1.3, 8.93], [1.35, 6.6, 8.93], [-3.96, 4.01, 8.92], [-1.36, 4.0, 8.92], [2.66, 5.3, 9.34], [-5.31, 2.66, 10.97], [2.65, 5.3, 11.06], [-0.0, 7.95, 12.73], [-1.33, 1.33, 12.99], [1.33, 6.63, 12.99], [-3.98, 3.98, 12.99], [-1.33, 3.98, 12.99], [2.65, 5.3, 13.24], [-0.0, 7.95, 14.9], [2.65, 5.3, 15.0], [-0.0, 7.95, 16.65], [-1.33, 1.33, 16.91], [1.33, 6.63, 16.91], [-3.98, 3.98, 16.91], [-1.33, 3.98, 16.91], [2.65, 5.3, 17.16], [-0.0, 7.95, 18.82], [2.65, 5.3, 18.92], [-0.0, 7.95, 20.57], [-1.33, 1.33, 20.83], [1.33, 6.63, 20.83], [-3.98, 3.98, 20.83], [-1.33, 3.98, 20.83], [2.65, 5.3, 21.08], [-0.0, 7.95, 22.74], [2.65, 5.3, 22.84], [-0.0, 7.95, 24.49], [-1.33, 1.33, 24.75], [1.33, 6.63, 24.75], [-3.98, 3.98, 24.75], [-1.33, 3.98, 24.75], [2.65, 5.3, 25.07], [-0.05, 7.92, 26.76], [2.67, 5.32, 26.82], [-0.02, 7.93, 28.47], [-1.32, 1.37, 28.95], [1.29, 6.64, 28.87], [-4.01, 3.94, 28.84], [-1.3, 3.97, 28.88], [2.68, 5.32, 29.13], [2.58, 5.27, 30.83], [1.78, 5.54, 60.23], [-4.26, 2.69, 58.53], [-1.8, 1.96, 56.73], [-1.48, 8.65, 54.95], [-4.33, 2.62, 53.24], [-1.81, 1.96, 50.14], [-1.47, 8.65, 48.44], [-4.3, 2.64, 46.62], [-1.83, 1.93, 44.82], [-2.56, 4.38, 43.11], [-4.28, 2.66, 40.01], [-1.83, 1.94, 38.3], [1.7, 5.47, 36.56], [-4.34, 2.61, 34.72], [-1.86, 1.92, 33.04], [-6.7, 3.42, 60.23], [-7.44, 5.87, 58.53], [-4.98, 5.14, 56.73], [0.64, 1.22, 54.95], [-7.51, 5.8, 53.24], [-4.99, 5.14, 50.14], [0.65, 1.23, 48.44], [-7.49, 5.82, 46.62], [-5.01, 5.11, 44.82], [-5.74, 7.57, 43.11], [-7.46, 5.84, 40.01], [-5.01, 5.12, 38.3], [-1.5, 8.6, 36.54], [-7.55, 5.76, 34.68], [-5.12, 5.04, 33.01], [-2.46, 4.48, 60.23], [-3.2, 6.93, 58.53], [-0.74, 6.2, 56.73], [-5.72, 7.59, 54.95], [-3.27, 6.86, 53.24], [-0.75, 6.2, 50.14], [-5.72, 7.59, 48.44], [-3.24, 6.88, 46.62], [-0.77, 6.17, 44.82], [-1.5, 8.63, 43.11], [-3.22, 6.9, 40.01], [-0.77, 6.18, 38.3], [-2.53, 4.4, 36.57], [-3.3, 6.81, 34.69], [-0.78, 6.14, 33.04], [0.72, 1.3, 60.23], [-0.01, 3.75, 58.53], [2.44, 3.02, 56.73], [-2.54, 4.41, 54.95], [-0.09, 3.68, 53.24], [2.43, 3.02, 50.14], [-2.53, 4.41, 48.44], [-0.06, 3.7, 46.62], [2.41, 2.99, 44.82], [1.68, 5.44, 43.11], [-0.04, 3.72, 40.01], [2.41, 3.0, 38.3], [0.6, 1.2, 36.54], [-0.1, 3.67, 34.72], [2.33, 2.88, 33.01], [-5.64, 7.66, 60.23], [4.23, 4.81, 58.53], [-3.92, 9.38, 56.73], [1.7, 5.47, 54.95], [4.16, 4.74, 53.24], [-3.93, 9.38, 50.14], [1.71, 5.47, 48.44], [4.18, 4.76, 46.62], [-3.95, 9.35, 44.82], [0.62, 1.2, 43.11], [4.2, 4.78, 40.01], [-3.95, 9.36, 38.3], [-5.75, 7.56, 36.52], [4.1, 4.71, 34.69], [-4.07, 9.24, 33.04]], "relaxed_positions_A": [[-5.3, 7.95, 6.97], [-5.3, 7.96, 8.65], [-1.35, 6.6, 8.93], [-3.95, 6.6, 8.93], [-3.96, 9.31, 8.92], [-6.66, 4.0, 8.92], [-2.65, 5.3, 9.34], [-5.31, 7.96, 10.97], [-2.65, 5.3, 11.06], [-5.3, 7.95, 12.73], [-1.33, 6.63, 12.99], [-3.98, 6.63, 12.99], [-3.98, 9.28, 12.99], [-6.63, 3.98, 12.99], [-2.65, 5.3, 13.24], [-5.3, 7.95, 14.9], [-2.65, 5.3, 15.0], [-5.3, 7.95, 16.65], [-1.33, 6.63, 16.91], [-3.98, 6.63, 16.91], [-3.98, 9.28, 16.91], [-6.63, 3.98, 16.91], [-2.65, 5.3, 17.16], [-5.3, 7.95, 18.82], [-2.65, 5.3, 18.92], [-5.3, 7.95, 20.57], [-1.33, 6.63, 20.83], [-3.98, 6.63, 20.83], [-3.98, 9.28, 20.83], [-6.63, 3.98, 20.83], [-2.65, 5.3, 21.08], [-5.3, 7.95, 22.74], [-2.65, 5.3, 22.84], [-5.3, 7.95, 24.49], [-1.33, 6.63, 24.75], [-3.98, 6.63, 24.75], [-3.98, 9.28, 24.75], [-6.63, 3.98, 24.75], [-2.65, 5.3, 25.03], [-5.26, 7.99, 26.68], [-2.64, 5.31, 26.78], [-5.3, 7.96, 28.4], [-1.31, 6.65, 28.86], [-4.01, 6.65, 28.83], [-3.99, 9.25, 28.89], [-6.6, 3.96, 28.82], [-2.65, 5.3, 29.08], [-2.7, 5.23, 30.77], [-0.0, 2.65, 6.97], [0.01, 2.65, 8.65], [-6.66, 6.6, 8.93], [-9.25, 6.6, 8.93], [1.35, 4.01, 8.92], [3.94, 4.0, 8.92], [-7.95, 5.3, 9.34], [-0.0, 2.66, 10.97], [-7.95, 5.3, 11.06], [0.0, 2.65, 12.73], [-6.63, 6.63, 12.99], [1.33, 1.33, 12.99], [1.33, 3.98, 12.99], [-6.63, 9.28, 12.99], [-7.95, 5.3, 13.24], [0.0, 2.65, 14.9], [-7.95, 5.3, 15.0], [0.0, 2.65, 16.65], [-6.63, 6.63, 16.91], [1.33, 1.33, 16.91], [1.33, 3.98, 16.91], [-6.63, 9.28, 16.91], [-7.95, 5.3, 17.16], [0.0, 2.65, 18.82], [-7.95, 5.3, 18.92], [0.0, 2.65, 20.57], [-6.63, 6.63, 20.83], [1.33, 1.33, 20.83], [1.33, 3.98, 20.83], [-6.63, 9.28, 20.83], [-7.95, 5.3, 21.08], [0.0, 2.65, 22.74], [-7.95, 5.3, 22.84], [0.0, 2.65, 24.49], [-6.63, 6.63, 24.75], [1.33, 1.33, 24.75], [1.33, 3.98, 24.75], [-6.63, 9.28, 24.75], [-7.96, 5.3, 25.03], [-0.02, 2.63, 26.68], [-7.96, 5.29, 26.78], [-0.0, 2.65, 28.4], [-6.61, 6.66, 28.73], [1.29, 1.34, 28.82], [1.31, 3.94, 28.77], [-6.59, 9.27, 28.83], [-7.95, 5.3, 29.08], [-7.86, 5.4, 30.77], [-0.0, 7.95, 6.97], [-5.3, 2.65, 8.65], [-1.35, 1.3, 8.93], [1.35, 6.6, 8.93], [-3.96, 4.01, 8.92], [-1.36, 4.0, 8.92], [2.66, 5.3, 9.34], [-5.31, 2.66, 10.97], [2.65, 5.3, 11.06], [0.0, 7.95, 12.73], [-1.33, 1.33, 12.99], [1.33, 6.63, 12.99], [-3.98, 3.98, 12.99], [-1.33, 3.98, 12.99], [2.65, 5.3, 13.24], [0.0, 7.95, 14.9], [2.65, 5.3, 15.0], [0.0, 7.95, 16.65], [-1.33, 1.33, 16.91], [1.33, 6.63, 16.91], [-3.98, 3.98, 16.91], [-1.33, 3.98, 16.91], [2.65, 5.3, 17.16], [0.0, 7.95, 18.82], [2.65, 5.3, 18.92], [0.0, 7.95, 20.57], [-1.33, 1.33, 20.83], [1.33, 6.63, 20.83], [-3.98, 3.98, 20.83], [-1.33, 3.98, 20.83], [2.65, 5.3, 21.08], [0.0, 7.95, 22.74], [2.65, 5.3, 22.84], [0.0, 7.95, 24.49], [-1.33, 1.33, 24.75], [1.33, 6.63, 24.75], [-3.98, 3.98, 24.75], [-1.33, 3.98, 24.75], [2.65, 5.3, 25.03], [-0.03, 7.93, 26.68], [2.66, 5.31, 26.78], [-0.0, 7.95, 28.4], [-1.31, 1.36, 28.85], [1.29, 6.64, 28.82], [-4.0, 3.94, 28.77], [-1.29, 3.96, 28.81], [2.65, 5.3, 29.08], [2.6, 5.26, 30.77], [1.8, 5.56, 60.21], [-4.24, 2.71, 58.51], [-1.78, 1.98, 56.71], [-1.46, 8.66, 54.93], [-4.31, 2.63, 53.22], [-1.79, 1.97, 50.12], [-1.45, 8.67, 48.41], [-4.28, 2.66, 46.6], [-1.81, 1.95, 44.79], [-2.54, 4.4, 43.08], [-4.26, 2.68, 39.99], [-1.81, 1.95, 38.28], [1.71, 5.48, 36.52], [-4.33, 2.62, 34.7], [-1.86, 1.93, 33.0], [-6.69, 3.44, 60.21], [-7.42, 5.89, 58.51], [-4.96, 5.16, 56.71], [0.66, 1.24, 54.93], [-7.49, 5.82, 53.22], [-4.97, 5.15, 50.12], [0.67, 1.25, 48.41], [-7.47, 5.84, 46.6], [-4.99, 5.13, 44.79], [-5.72, 7.58, 43.08], [-7.45, 5.86, 39.99], [-4.99, 5.14, 38.28], [-1.49, 8.61, 36.5], [-7.55, 5.76, 34.65], [-5.11, 5.04, 32.98], [-2.44, 4.5, 60.21], [-3.18, 6.95, 58.51], [-0.72, 6.22, 56.71], [-5.7, 7.6, 54.93], [-3.25, 6.88, 53.22], [-0.73, 6.21, 50.12], [-5.7, 7.61, 48.41], [-3.22, 6.9, 46.6], [-0.75, 6.19, 44.79], [-1.48, 8.64, 43.08], [-3.2, 6.92, 39.99], [-0.75, 6.2, 38.28], [-2.52, 4.41, 36.52], [-3.29, 6.82, 34.67], [-0.77, 6.15, 33.0], [0.74, 1.32, 60.21], [0.0, 3.77, 58.51], [2.46, 3.04, 56.71], [-2.52, 4.42, 54.93], [-0.07, 3.69, 53.22], [2.45, 3.03, 50.12], [-2.52, 4.43, 48.41], [-0.04, 3.72, 46.6], [2.43, 3.01, 44.79], [1.7, 5.46, 43.08], [-0.02, 3.74, 39.99], [2.43, 3.01, 38.28], [0.61, 1.21, 36.49], [-0.09, 3.67, 34.7], [2.34, 2.89, 32.98], [-5.62, 7.68, 60.21], [4.25, 4.83, 58.51], [-3.9, 9.4, 56.71], [1.72, 5.48, 54.93], [4.18, 4.75, 53.22], [-3.91, 9.4, 50.12], [1.73, 5.49, 48.41], [4.2, 4.78, 46.6], [-3.93, 9.37, 44.79], [0.64, 1.22, 43.08], [4.22, 4.8, 39.99], [-3.93, 9.38, 38.28], [-5.74, 7.56, 36.48], [4.12, 4.72, 34.67], [-4.08, 9.23, 32.99]], "largest_force_eV_per_A": 0.063}, "notes_on_the_results": {"warnings": ["The slab of WO₃ carries a field, by which its levels are put 0.13 eV lower at the interface than in its middle. The values are less sure for that.", "WO₃'s bare levels, and so the dipole, are those of its partly filled plane, and may be far from a real surface's. So may the line-up, where the crystals hardly bond.", "Spin–orbit coupling may close or invert Bi₂Te₂Se's gap, so its edges may be out by a few tenths of an eV.", "In r²SCAN's narrower gaps the two crystals' bands overlap, so charge that passes between them may make the offsets too small.", "The comparison with measurements had no search of the whole zone, and took every spin–orbit shift from r²SCAN, so it doesn't test how the edges of Bi₂Te₂Se are found here."]}, "run_times": ["structure search with the learned potential PET-MAD and D3 (219 atoms): 679 s on 16 vCPUs (AMD EPYC).", "r²SCAN+rVV10 potentials and edges of a bulk crystal in our DFT code, 2 runs (5 to 8 atoms): 8 s each on 16 vCPUs (AMD EPYC, Intel Xeon).", "HSE06 band edges of a bulk crystal in our DFT code, 2 runs (5 to 8 atoms): 5 to 10 s each on 16 vCPUs (AMD EPYC).", "r²SCAN+rVV10 relaxation of a slab in our DFT code, 3 runs (75 to 219 atoms): 62 to 1,465 s each on 16 vCPUs (AMD EPYC, Intel Xeon).", "r²SCAN+rVV10 single point of a slab in our DFT code, 3 runs (75 to 219 atoms): 81 to 993 s each on 16 vCPUs (AMD EPYC, Intel Xeon).", "HSE06 band edges of WO₃, at listed points and over the zone, in our DFT code (8 atoms): 8 s on 16 vCPUs (AMD EPYC).", "HSE06 band edges of Bi₂Te₂Se, at listed points and over the zone, in our DFT code (5 atoms): 17 s on 16 vCPUs (Intel Xeon).", "HSE06 band edges of Bi₂Te₂Se over the zone, without and with spin–orbit coupling, each started from r²SCAN, in our DFT code (5 atoms): 172 s on 16 vCPUs (Intel Xeon)."]}